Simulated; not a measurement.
{"reaction": "HfCpCl3 + Si(NH2)4 → Hf(NH2)CpCl2 + SiCl(NH2)3", "site": "Si(NH2)4 stands for an amino group. The surface is silicon nitride.", "what": "Exchange. It breaks Hf–Cl and Si–N, and makes Hf–N and Si–Cl.", "abbreviations": {"Cp": "cyclopentadienyl, C5H5"}, "about": "In area-selective deposition, unwanted growth often starts at a few sites or flaws of the surface that should stay bare. This is one first reaction at such a site, of a precursor, a fragment of one, an inhibitor, a co-reactant or a by-product. The second reactant is a small molecule that stands for one site of a surface, and its other groups only cap the bonds that would go on into the solid. It's free in the gas, so it lacks the solid's stiffness, crowding and neighbouring sites, and a cap that bends round and binds can set a value or a trend. Each molecule is taken as a monomer, though some dimerise, as many of Al's do. The entropies and rates are those of two free molecules, so they don't give a chance of sticking to a surface. The reaction was listed by rule, so the same pair may react faster in another way, and its molecules may never have been made. A complex may be held by a cap, and needn't be the lowest. Formulas show which atoms were joined at the start, and no multiple bonds.", "method": {"program": "PySCF 2.15.1, in Gaussian basis sets with density fitting. Elements beyond Kr have scalar-relativistic core potentials, and lighter ones no relativity.", "search": "The learned potential OrbMol-v2 searched each molecule's shapes, conformers and spins. It sought the path from random guesses with the bonds half made, and by drawing the free molecules together, and followed each saddle down on both sides. Isomers of one complex are taken to interconvert freely.", "structures": "The lowest few forms of each molecule and the lowest path's saddles were relaxed in ωB97X-D3(BJ), in def2-TZVP with def2-SVP on C and H. So were that path's intermediates, and the reactants' complex and the deepest one where the potential binds them by over 34 kJ/mol, in one whole spin. That functional also gave the harmonic vibrations (by finite differences), the dipoles, the Mayer bond orders and the Hirshfeld charges, whose free atoms are spherical, spin-restricted Hartree–Fock ones.", "energies": "Single points on those structures in def2-TZVPD, with no counterpoise correction. ωB97M-V is the main method, and each molecule has the spin that is lowest in it. Open shells are unrestricted, and so is a singlet saddle, pair's complex or molecule with a partly filled d shell, where ωB97X-D3(BJ) finds that lower. Those states were tested for stability only in that functional, from which the others start. The d⁰ molecules of Cr, Ru and Os were tested too, unless a doubt says otherwise, but are taken as open shells only where all four functionals prefer that by 8 kJ/mol or more, since exact exchange favours it. Other singlet molecules are restricted and untested. r²SCAN has no exact exchange, and usually puts barriers too low. Spin–orbit coupling is left out, but for the levels of free O, OH and halogen atoms, which are from separate first-order PBE0 runs in our DFT code.", "CCSD(T)": "On restricted Hartree–Fock orbitals with a frozen core, in def2-TZVPP, plus MP2's change on going to def2-QZVPP. It isn't extrapolated to a complete basis. Transition metals' outer s and p shells, and the d shells of Ga to Br and In to I, are correlated in these valence bases with no counterpoise correction, which overbinds their saddles and complexes (by up to 26 kJ/mol, or 39%, in a few tests in MP2).", "thermal_terms": "Ideal gases at 1 bar, of rigid rotors with unscaled harmonic vibrations, each in one conformer. The entropy of modes under about 100 cm⁻¹ is damped by Grimme's formula. All the methods share these terms.", "rates": "Transition-state theory from the free reactants over each saddle, with Eckart's tunnelling. That is in series with their meeting, as hard spheres 5 Å across, and with the products' parting, by detailed balance with such a meeting (or for a single product, with its falling apart at kT/h). They're forward rates, in the limit of high pressure, with any complex in a steady state. An error of 10 kJ/mol changes one eightfold at 300 °C. The shared entropies' error can be tenfold too, and isn't in the spread."}, "known_errors": ["Against measurements on small molecules, ωB97M-V missed three of our five marks. Its reaction enthalpies are off by 7 kJ/mol on average (8%) in 27 cases with no transition metal, which passed, and by 20 (24%) in 14 with one, which missed. Its 16 rates of abstraction are off threefold on average, which passed. Its 12 other rates are off twentyfold, and their changes between like cases by 106%, which missed. The worst are its only two of transition metals: Ti(NMe2)4 with NH3 is ten million times too slow, for no known reason, and Fe(CO)4 with H2, which changes spin, 20,000 times too fast. Its 20 activation energies are off by 7 kJ/mol (42%), which missed. In that order CCSD(T), which lacks that Ti case, is off by 6%, 16%, elevenfold, eightfold and 21%. Four more cases have no calculated rate. Nearly all the rates are of silanes and germanes, and none is of Mo, W, Ru, Rh or Ir, nor of an exchange between centres, a silylation, an addition to an oxo or a transfer of O.", "DFT refines only the potential's lowest saddle for a stage, unless that fails. ", "No site's model was checked against a measurement on a surface. So a small difference between two sites may be chance."], "molecules": {"HfCpCl3": {"spin": "singlet", "reacting_bonds": ["Hf–Cl 2.35 Å, order 1.10"], "charges_e": ["Hf +0.56"], "dipole_D": 4.32, "symmetry_number": 1}, "Si(NH2)4": {"spin": "singlet", "reacting_bonds": ["Si–N 1.72 Å, order 1.18"], "charges_e": ["Si +0.46"], "dipole_D": 0.01, "symmetry_number": 4}, "Hf(NH2)CpCl2": {"spin": "singlet", "reacting_bonds": ["Hf–N 2.02 Å, order 1.19"], "charges_e": ["Hf +0.59"], "dipole_D": 4.13, "symmetry_number": 1}, "SiCl(NH2)3": {"spin": "singlet", "reacting_bonds": ["Si–Cl 2.07 Å, order 1.10"], "charges_e": ["Si +0.44"], "dipole_D": 2.49, "symmetry_number": 1}}, "reaction_enthalpy_at_298_K_kJ_mol": {"ωB97M-V": 42.2, "PW6B95-D3(BJ)": 44.1, "PBE0-D3(BJ)": 42.5, "r²SCAN-D4": 42.1, "CCSD(T)": 43.9, "range": "2.0 kJ/mol, 5% of their mean size", "signs": "agree"}, "of_which_zero_point_kJ_mol": -4.1, "reaction_entropy_at_298_K_J_mol_K": 15.9, "ωB97M-V_reaction_free_energy_at_1_bar_kJ_mol": {"100 °C": 36.1, "200 °C": 34.3, "300 °C": 32.4, "400 °C": 30.5}, "doubts": ["Some of these results are doubtful; see the notes after them."], "notes_on_the_results": {"doubts": ["The pair has a bound form at -131 kJ/mol in ωB97M-V, far under both the free reactants and the products. Unless only a cap holds that, the molecule may stay on the site instead, or react in another way.", "The highest saddle is also held by another of the model's groups (Hf–N 2.33 Å, order 0.52). Unless that is a neighbouring group of the site itself, a surface may not offer it, so the saddle may lie too low.", "Its highest saddle lies below the free reactants in electronic energy, where transition-state theory overstates the rate. No barrier was sought on the way into the complex before it."]}, "run_times": ["search over shapes, conformers and spins, with the learned potential OrbMol-v2, 4 runs (11 to 16 atoms): 35 to 91 s each on 4 vCPUs (AMD EPYC).", "ωB97X-D3(BJ) relaxations and vibrations, and single points in four functionals, in PySCF, 4 runs (11 to 16 atoms): 249 to 2,039 s each on 8 vCPUs (AMD EPYC, Intel Xeon).", "search for a reaction's path, with the learned potential OrbMol-v2, 2 runs (27 atoms): 2,269 to 2,497 s each on 16 vCPUs (AMD EPYC).", "ωB97X-D3(BJ) saddle search and vibrations, and single points in four functionals, in PySCF, 3 runs (27 atoms): 2,154 to 8,249 s each on 32 vCPUs (AMD EPYC).", "ωB97X-D3(BJ) relaxation of a complex, its vibrations, and single points in four functionals, in PySCF, 3 runs (27 atoms): 2,742 to 7,306 s each on 32 vCPUs (AMD EPYC, Intel Xeon).", "CCSD(T) in a triple-zeta basis, and MP2 in that and a quadruple-zeta one, in PySCF, 2 runs (14 to 16 atoms): 4,194 to 5,719 s each on 32 vCPUs (AMD EPYC, Intel Xeon).", "CCSD(T) in a triple-zeta basis, and MP2 in that and a quadruple-zeta one, in PySCF, 2 runs (11 to 13 atoms): 298 to 657 s each on 8 vCPUs (AMD EPYC)."]}